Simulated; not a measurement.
{"material": "P6₃/mmc Ti₂AlC(0001) on I-42m Cu₂CdSiTe₄(103)", "family": "metals on semiconductors and insulators", "design": {"substrate": "Cu2CdSiTe4", "film": "Ti2AlC", "fit": 1}, "method": "One abrupt interface between two stoichiometric slabs in vacuum, at 0 K, with the film strained to the substrate. Indices are on the axes of each space group's standard setting. Each crystal was relaxed beforehand in r²SCAN+rVV10 in VASP. The learned potential PET-MAD ranked its faces and endings, and with D3 chose the arrangement, and but for magnetic metals and some other magnets set the film's thinning and inner displacements and each slab's far face, which DFT holds as they are. r²SCAN+rVV10 in our DFT code (PAW, 480 eV, dipole correction) relaxed up to 6 Å on each side of the interface, and the same atoms of each slab alone, for up to three pairs of endings. The values are those of the pair with the highest work of separation less the cost of its two cuts, which is the potential's less what the bare slabs gain in DFT. Band edges are those of the unstrained bulk crystals in HSE06, plus any spin–orbit shift from r²SCAN in VASP, lined up by the atoms' potentials in each slab's middle, and followed to the interface along any field there.", "check_against_measurements": {"summary": "The barriers were compared with published measurements on 249 pairs, whatever face was measured and with a pair's two barriers related by its measured gap, and were 0.45 eV off for electrons and 0.53 for holes (root mean square), with the largest misses on wide gaps. Their differences between two substrates under one metal beat predicting none, though for electrons only narrowly without the gaps of over 5 eV, but those between two metals on one substrate didn't: they were 0.44 eV off against 0.38, though 70% of those measured at 0.2 eV or more had the right sign. The works were compared with those of 62 pairs, mostly from liquid drops on ceramics or glass and then raised by 28% (the median by which the solid metals' calculated surface energies exceed their liquids' measured surface tensions), and were 0.76 J/m² too high on average, most of all on nitrides, SiC and diamond, and their differences were worse than predicting none (1.04 against 0.54 J/m²). The dipole is unchecked. Where two metals' barriers were calculated to differ by 0.65 eV or more, the measured difference was typically a third of that, so a ranking of metals is the calculation's, and may not hold in real contacts. The 25 electron barriers that were calculated at 0.6 eV or less, with 1.5 eV or more for holes, were 0.5 eV too low on average. About a fifth of the library was added after this comparison: most of its magnets, ordered alloys and semimetals, every crystal of over 24 atoms, and those with Pr, Nd or a noble gas. Eleven electron barriers with those metals, seven of them Cr's, were then 0.77 eV off, or 0.43 without Cr on BN, which was 2.2 eV too low. Three more were stopped unfinished.", "properties": {"electron barrier": {"bar": "missed, with an error in a change of substrate of 0.63 eV, against a bar of 0.40 and 1.31 for predicting no change", "least_change_taken_as_resolved": "0.65 eV"}, "hole barrier": {"bar": "missed, with an error in a change of substrate of 0.80 eV, against a bar of 0.40 and 1.71 for predicting no change", "least_change_taken_as_resolved": "0.8 eV"}}, "failed": {"a barrier's change between two metals on one substrate": "an error of 0.44 eV, against a bar of 0.40 and 0.38 for predicting no change", "work of separation": "an error in a change of 1.04 J/m², against a bar of 0.45 and 0.54 for predicting no change"}}, "known_limit": "Against measurements of liquid metals on crystals with a gap, this method's works of separation did worse than predicting no change. They are those of ideal, clean faces, and can be many times the measured ones, above all on diamond, SiC and nitrides. Our DFT code often warns that a k-mesh, which is shifted off Γ, lacks the crystal's symmetry. For 107 bulk crystals with that warning, the HSE06 gaps were within 0.1 eV of VASP's. Its effect on the slabs is untested.", "warnings": ["Nothing tests how far the two crystals would react in time, or whether this interface could be grown. Other faces, endings or oxygen contents can give very different values."], "caution": "Some of these results are doubtful; see the notes after them.", "substrate": {"formula": "Cu2CdSiTe4", "space_group": "I-42m", "lattice_lengths_A": [6.119, 6.119, 11.788], "face": "(103)", "cells_in_the_ending": 1, "outer_planes_before_relaxing": "Te, Si at 0.6 Å, CuTe at 1.3 Å, Te at 1.8 Å", "on_the_relaxed_bare_face": "each element's outermost atom lies at a depth of 0.0 Å for Te, 1.2 Å for Si, 2.0 Å for Cu and 2.1 Å for Cd", "hse06_gap_eV": 1.14, "r2scan_rvv10_gap_without_spin_orbit_coupling_eV": 0.75, "spin_orbit_coupling_included": true, "bare_ionisation_energy_eV": 5.13, "bare_electron_affinity_eV": 3.99}, "film": {"formula": "Ti2AlC", "space_group": "P6_3/mmc", "lattice_lengths_A": [3.052, 3.052, 13.682], "face": "(0001)", "cells_in_the_ending": 1, "outer_planes_before_relaxing": "Ti, C at 1.1 Å, Ti at 2.3 Å", "on_the_relaxed_bare_face": "each element's outermost atom lies at a depth of 0.0 Å for Ti, 1.1 Å for C and 4.5 Å for Al", "note": "The lattice lengths are the unstrained crystal's, and the bare levels the strained film's.", "bare_work_function_eV": 4.79}, "fit": "8 cells of Ti₂AlC(0001) on 1 of Cu₂CdSiTe₄(103), with [11-20] along [010], in 66.8 Å² and 120 atoms; the film is strained by +3.2% and +0.2% in the plane and −0.8% along its normal", "values": {"electron_barrier_eV": 0.67, "hole_barrier_eV": 0.47, "work_of_separation_J_per_m2": 2.99, "shortest_distance_across_A": 2.47, "interface_dipole_eV": 0.14}, "standard_errors": {"electron_barrier_eV": 0.09, "hole_barrier_eV": 0.09, "interface_dipole_eV": 0.04, "shortest_distance_across_A": 0.05}, "definitions": {"electron_barrier_eV": "The substrate's conduction edge less the Fermi level.", "hole_barrier_eV": "The Fermi level less the substrate's valence edge.", "work_of_separation_J_per_m2": "The energy to part the interface into two relaxed slabs, with the film still strained.", "shortest_distance_across_A": "The shortest distance between an atom of the substrate and one of the film.", "interface_dipole_eV": "How far joining raises the film's levels against the substrate's, from where a common vacuum level puts them.", "standard_errors": "Rough allowances for tied endings, a field in a slab, charge in r²SCAN's bands or a semimetal's gap on the k-mesh. They aren't statistical, and leave out the method's own error."}, "search": ["the learned potential PET-MAD, with D3's dispersion, relaxed 64 placings of 4 pairs of endings, and has a work of separation of 3.09 J/m² for this one", "Cu₂CdSiTe₄ ends, before relaxing and in one cell of its face, in Te, Si at 0.6 Å, CuTe at 1.3 Å, Te at 1.8 Å", "Ti₂AlC ends, before relaxing and in one cell of its face, in Ti, C at 1.1 Å, Ti at 2.3 Å"], "other_endings": ["in the same DFT with Cu₂CdSiTe₄ ending in Cu, Te at 0.4 Å, Cd at 0.8 Å, Te at 1.3 Å, which ranks 0.01 J/m² behind: electron barrier 0.85 eV, hole barrier 0.29 eV, dipole +0.06 eV and work of separation 2.99 J/m², with a bare ionisation energy of 5.03 eV for Cu₂CdSiTe₄ and Ti–Si nearest across (its joined cell's furthest atom, of Si, moved 2.24 Å; less sure, for charge in r²SCAN's own bands, a rearranged joined cell and a rearranged bare slab)", "another pair of endings ties with the first, in this ranking or in the potential's alone, so its values could have come first"], "bonding": "shortest distance across 2.47 Å (Ti–Si, the film's atom first); contacts within 1.17 times their covalent radii and 0.7 Å of both atoms' shortest: Ti–Si 4.5 per nm² at 2.47–2.75 Å, Ti–Te 13.5 per nm² at 2.69–2.92 Å, Ti–Cu 4.5 per nm² at 2.72–3.16 Å", "structure": {"cell_A": [[6.119, 0.0, 0.0], [-3.06, 10.908, 0.0], [0.0, 0.0, 50.4]], "symbols": "Cu Te Cd Te Cu Te Si Te Cu Te Cd Te Cu Te Si Te Cu Te Cd Te Cu Te Si Te Cu Te Cd Te Cu Te Si Te Cu Te Cd Te Cu Te Si Te Cu Te Cd Te Cu Te Si Te Cu Te Cd Te Cu Te Si Te Al Ti C Ti Al Ti C Ti Al Ti C Ti Al Ti C Ti Al Ti C Ti Al Ti C Ti Al Ti C Ti Al Ti C Ti Al Ti C Ti Al Ti C Ti Al Ti C Ti Al Ti C Ti Al Ti C Ti Al Ti C Ti Al Ti C Ti Al Ti C Ti", "substrate_atoms": 56, "positions_from_the_learned_potential_A": [[3.16, 0.31, 8.43], [1.86, 9.74, 7.63], [0.61, 7.43, 8.76], [2.08, 5.23, 8.04], [0.48, 4.1, 9.51], [1.2, 1.51, 9.21], [3.13, 10.19, 9.76], [-1.68, 8.06, 10.33], [2.78, 5.99, 10.38], [4.63, 4.17, 11.02], [3.06, 1.82, 11.36], [1.65, 10.47, 11.84], [-0.02, 8.55, 12.21], [1.41, 6.44, 12.51], [-0.0, 4.4, 13.06], [1.4, 2.36, 13.64], [-0.0, 0.24, 13.88], [-1.4, 9.23, 14.27], [3.06, 6.98, 14.71], [4.71, 4.73, 15.16], [3.06, 2.81, 15.54], [4.46, 0.69, 15.78], [-0.0, 9.55, 16.36], [1.4, 7.51, 16.94], [-0.0, 5.39, 17.19], [1.65, 3.47, 17.57], [-0.0, 1.22, 18.02], [-1.4, 9.88, 18.46], [3.06, 7.96, 18.84], [4.46, 5.84, 19.09], [3.06, 3.79, 19.67], [4.46, 1.75, 20.25], [-0.0, 10.54, 20.5], [1.65, 8.62, 20.88], [-0.0, 6.37, 21.32], [1.65, 4.12, 21.77], [-0.0, 2.2, 22.15], [1.4, 0.08, 22.4], [3.06, 8.94, 22.98], [-1.65, 6.9, 23.56], [3.06, 4.78, 23.8], [4.71, 2.86, 24.18], [2.85, 0.78, 24.8], [1.59, 9.44, 25.05], [0.12, 7.41, 25.4], [1.42, 5.22, 25.63], [-0.29, 3.49, 26.4], [1.29, 1.43, 27.22], [3.13, 10.07, 27.02], [-1.63, 7.84, 27.26], [3.78, 5.05, 27.23], [4.18, 3.08, 29.45], [-2.12, 10.69, 29.34], [1.29, 10.35, 29.32], [-1.6, 8.38, 29.7], [1.18, 5.25, 29.42], [-0.24, 2.32, 42.77], [4.34, 1.4, 40.55], [5.87, 0.49, 39.4], [-0.25, 2.31, 38.27], [4.34, 1.39, 36.04], [-0.25, 2.3, 33.79], [5.89, 0.48, 32.65], [4.37, 1.37, 31.52], [1.29, 5.05, 42.77], [-0.25, 4.13, 40.55], [1.28, 3.22, 39.4], [1.28, 5.03, 38.27], [-0.25, 4.12, 36.04], [1.27, 5.02, 33.81], [1.27, 3.22, 32.62], [-0.27, 4.13, 31.53], [2.82, 2.32, 42.77], [1.28, 1.4, 40.55], [2.81, 0.49, 39.4], [2.81, 2.31, 38.27], [1.28, 1.39, 36.04], [2.81, 2.31, 33.79], [2.82, 0.5, 32.64], [1.3, 1.39, 31.56], [4.35, 5.05, 42.77], [2.81, 4.13, 40.55], [4.34, 3.22, 39.4], [4.34, 5.03, 38.27], [2.81, 4.12, 36.04], [4.33, 5.03, 33.81], [4.33, 3.21, 32.72], [2.79, 4.16, 31.56], [-0.24, 7.78, 42.77], [-1.78, 6.86, 40.55], [-0.25, 5.95, 39.4], [-0.25, 7.76, 38.27], [-1.78, 6.84, 36.04], [-0.23, 7.77, 33.82], [-0.24, 5.94, 32.68], [-1.78, 6.88, 31.64], [2.82, 7.78, 42.77], [1.28, 6.86, 40.55], [2.81, 5.95, 39.4], [2.81, 7.76, 38.27], [1.28, 6.84, 36.04], [2.8, 7.77, 33.82], [2.79, 5.96, 32.68], [1.26, 6.86, 31.56], [-1.77, 10.51, 42.77], [2.81, 9.58, 40.55], [-1.78, 8.67, 39.4], [-1.78, 10.49, 38.27], [2.81, 9.57, 36.04], [-1.77, 10.49, 33.8], [-1.77, 8.68, 32.73], [2.84, 9.57, 31.51], [1.29, 10.51, 42.77], [-0.25, 9.58, 40.55], [1.28, 8.67, 39.4], [1.28, 10.49, 38.27], [-0.25, 9.57, 36.04], [1.29, 10.49, 33.79], [1.29, 8.68, 32.65], [-0.24, 9.6, 31.51]], "relaxed_positions_A": [[3.16, 0.31, 8.43], [1.86, 9.74, 7.63], [0.61, 7.43, 8.76], [2.08, 5.23, 8.04], [0.48, 4.1, 9.51], [1.2, 1.51, 9.21], [3.13, 10.19, 9.76], [-1.68, 8.06, 10.33], [2.78, 5.99, 10.38], [4.63, 4.17, 11.02], [3.06, 1.82, 11.36], [1.65, 10.47, 11.84], [-0.02, 8.55, 12.21], [1.41, 6.44, 12.51], [0.0, 4.4, 13.06], [1.4, 2.36, 13.64], [0.0, 0.24, 13.88], [-1.4, 9.23, 14.27], [3.06, 6.98, 14.71], [4.71, 4.73, 15.16], [3.06, 2.81, 15.54], [4.46, 0.69, 15.78], [0.0, 9.55, 16.36], [1.4, 7.51, 16.94], [0.0, 5.39, 17.19], [1.65, 3.47, 17.57], [0.0, 1.22, 18.02], [-1.4, 9.88, 18.46], [3.06, 7.96, 18.84], [4.46, 5.84, 19.09], [3.06, 3.79, 19.67], [4.46, 1.75, 20.25], [0.0, 10.54, 20.5], [1.65, 8.62, 20.88], [0.0, 6.37, 21.32], [1.65, 4.12, 21.77], [0.0, 2.2, 22.15], [1.4, 0.08, 22.4], [3.06, 8.94, 22.98], [-1.65, 6.9, 23.56], [3.06, 4.78, 23.8], [4.71, 2.86, 24.18], [2.82, 0.8, 24.79], [1.57, 9.45, 25.02], [0.11, 7.4, 25.4], [1.46, 5.24, 25.66], [-0.27, 3.5, 26.37], [1.25, 1.44, 27.23], [3.19, 10.08, 26.89], [-1.63, 7.87, 27.29], [3.87, 5.05, 27.2], [4.19, 3.13, 29.53], [-2.2, 10.64, 29.32], [1.25, 10.36, 29.38], [-1.61, 8.4, 29.74], [1.18, 5.2, 29.48], [-0.26, 2.31, 42.83], [4.33, 1.39, 40.62], [5.86, 0.48, 39.47], [-0.26, 2.3, 38.33], [4.33, 1.38, 36.1], [-0.27, 2.31, 33.85], [5.88, 0.49, 32.69], [4.33, 1.37, 31.58], [1.27, 5.04, 42.83], [-0.26, 4.12, 40.62], [1.27, 3.21, 39.47], [1.27, 5.02, 38.33], [-0.26, 4.11, 36.1], [1.26, 5.03, 33.86], [1.25, 3.21, 32.68], [-0.28, 4.14, 31.6], [2.8, 2.31, 42.83], [1.27, 1.39, 40.62], [2.8, 0.48, 39.47], [2.8, 2.3, 38.33], [1.27, 1.38, 36.1], [2.79, 2.31, 33.85], [2.79, 0.51, 32.68], [1.27, 1.38, 31.6], [4.33, 5.04, 42.83], [2.8, 4.12, 40.62], [4.33, 3.21, 39.47], [4.33, 5.02, 38.33], [2.8, 4.11, 36.1], [4.32, 5.04, 33.87], [4.31, 3.22, 32.76], [2.77, 4.15, 31.62], [-0.26, 7.77, 42.83], [-1.79, 6.84, 40.62], [-0.26, 5.93, 39.47], [-0.26, 7.75, 38.33], [-1.79, 6.83, 36.1], [-0.25, 7.77, 33.87], [-0.25, 5.95, 32.72], [-1.8, 6.88, 31.67], [2.8, 7.77, 42.83], [1.27, 6.84, 40.62], [2.8, 5.93, 39.47], [2.8, 7.75, 38.33], [1.27, 6.83, 36.1], [2.78, 7.78, 33.86], [2.77, 5.96, 32.72], [1.26, 6.86, 31.6], [-1.79, 10.49, 42.83], [2.8, 9.57, 40.62], [-1.79, 8.66, 39.47], [-1.79, 10.48, 38.33], [2.8, 9.56, 36.1], [-1.79, 10.49, 33.85], [-1.79, 8.67, 32.75], [2.82, 9.57, 31.56], [1.27, 10.49, 42.83], [-0.26, 9.57, 40.62], [1.27, 8.66, 39.47], [1.27, 10.48, 38.33], [-0.26, 9.56, 36.1], [1.27, 10.5, 33.84], [1.27, 8.69, 32.69], [-0.26, 9.6, 31.58]], "largest_force_eV_per_A": 0.025}, "notes_on_the_results": {"warnings": ["The joined cell has rearranged, moving an atom of Cu in Cu₂CdSiTe₄ by 2.9 Å, and another search could end elsewhere.", "The crystals have begun to react or mix, and the values include that. These atoms have lost at least half of their shortest bonds to their own crystal, and are bonded to the other: 1 Te of Cu₂CdSiTe₄ (from Cu to Ti), 1 Si of Cu₂CdSiTe₄ (from Te to Ti) and 1 Te of Cu₂CdSiTe₄ (from Cd to Ti)."]}, "run_times": ["structure search with the learned potential PET-MAD and D3 (120 atoms): 243 s on 16 vCPUs (Intel Xeon).", "r²SCAN+rVV10 potentials and edges of a bulk crystal in our DFT code (8 atoms): 8 s on 16 vCPUs (AMD EPYC).", "HSE06 band edges of a bulk crystal in our DFT code (8 atoms): 15 s on 16 vCPUs (AMD EPYC).", "r²SCAN+rVV10 relaxation of a slab in our DFT code, 5 runs (56 to 120 atoms): 94 to 725 s each on 16 vCPUs (AMD EPYC).", "r²SCAN+rVV10 single point of a slab in our DFT code, 5 runs (56 to 120 atoms): 65 to 621 s each on 16 vCPUs (AMD EPYC, Intel Xeon)."]}